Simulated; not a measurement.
{"property": "nucleation of a metal on a surface: a small cluster, flat against heaped", "metal": "Sn", "atoms": 6, "substrate": "bare α-Al₂O₃(0001)", "series": ["Sn clusters on bare α-Al₂O₃(0001), by the number of atoms", "Clusters of 6 atoms on bare α-Al₂O₃(0001), by the metal", "Clusters of 6 Sn atoms, by the substrate"], "slab": "The slab was cut from the bulk crystal, with 4 Al–O₃–Al layers, of which the lowest is held. Its back is bare and relaxed. Its cell has 140 atoms.", "method": "Plane-wave PAW DFT, with a dipole correction, a 2×2 k-mesh and 0.03 eV of Gaussian smearing, from which the energies are extrapolated to none. r²SCAN+rVV10 (cutoff 570 eV) chose the structures. PBEsol (510 eV) and rev-vdW-DF2 (510 eV) relaxed those again wherever they give a value, with no wider search. All are on r²SCAN+rVV10's lattice. HSE06+D3(BJ) (510 eV) gives single points on r²SCAN+rVV10's structures. In the DFT code each final energy had a search for lower electronic states with collinear spins, which doesn't try every magnetic order. There is no spin–orbit, zero-point or thermal term, and no vibrations were calculated. The free atom is in each method's lowest state, which needn't be the real atom's.", "search": "The learned potentials PET-MAD-S v1.6.0 and PET-OMat-S v1.0.0 (with D3) and a third one relaxed 610 random, grown and altered starts, and any that split or came within 4.3 Å of its periodic image was dropped. r²SCAN+rVV10 at 450 eV on a 1×1 k-mesh shifted off Γ began to relax 22 of their low structures, and went on with 8, of which 4 had the full settings. A potential also chose some of the relaxations' steps, but every structure here ends on DFT's own forces (at most 0.06 eV/Å, or 0.08 in the other relaxed methods).", "definitions": "A cluster is heaped if an atom sits on top of others, or stands over 1.2 Å above one and clearly further from the slab, so an upright one counts. Any other is called flat, and can be tilted, puckered or even three-dimensional. Either may be a saddle. One under which a bond of the slab has parted counts apart, as reacted. Reactions, alloying and defects weren't searched for. But for their difference, the energies are of the lower of flat and heaped, and a positive binding is a gain.", "known_errors": "This method missed our own marks against measurements. In r²SCAN+rVV10, dimers' binding on metals had a median error of 47% (0.09 eV; always guessing the measured median gives 34%), too strong in 6 of 14, with the right sign in 10 of 11 changes over 0.1 eV. Lone atoms' binding, nearly all on metals, had a median error of 26% (0.53 eV; always guessing the measured median gives 15%), too strong in 21 of 26, with the right sign in 48 of 62 changes over 0.1 eV. Whether the flat cluster of six is the lower gave the observed wetting in 50 of 59 pairs, and wrongly said 'wets' in 9 and 'does not wet' in 0, while guessing that metals alone are wetted gets 50. No nitride, silica or passivated face was among these. A search of twice the effort from another seed, on 25 random pairs of this sort, ended over 0.1 eV lower for 8 of 129 structures and as much higher for 1 (by at most 1.2 eV, or 11% of that one's binding against free atoms). It found 6 forms that the first hadn't, and missed 3. With a denser mesh (and a metal one layer thicker) or a wider sheet, the binding per atom of 12 clusters of four against free atoms moved by at most 0.09 eV (2%). Heaped less flat moved by at most 0.11 eV (10% of its mean size), but for one case whose new search missed the lowest heap, by 2.0 eV.", "doubts": ["Some of these results are doubtful; see the notes after them."], "note": "Its flat form's atoms differ in height by 1.4 Å, so that form isn't a level layer.", "energies_eV": {"heaped less flat, for the whole cluster (positive if flat is lower)": {"r²SCAN+rVV10": -0.44, "PBEsol": -0.71, "rev-vdW-DF2": -0.31, "HSE06+D3(BJ)": -0.31}, "binding per atom, against lone adatoms": {"r²SCAN+rVV10": 1.2, "PBEsol": 1.23, "rev-vdW-DF2": 1.05, "HSE06+D3(BJ)": 1.24}, "binding of the last atom, against a lone adatom": {"r²SCAN+rVV10": 1.7, "PBEsol": 1.75, "rev-vdW-DF2": 1.43}, "binding per atom, against free atoms": {"r²SCAN+rVV10": 3.12, "PBEsol": 3.25, "rev-vdW-DF2": 3.04, "HSE06+D3(BJ)": 3.17}, "binding against two clusters, of 4 and 2 atoms": {"r²SCAN+rVV10": 1.75, "PBEsol": 1.88, "rev-vdW-DF2": 1.51, "HSE06+D3(BJ)": 1.78}, "binding against two clusters, of 3 and 3 atoms": {"r²SCAN+rVV10": 1.36, "PBEsol": 1.58, "rev-vdW-DF2": 1.08}}, "agreement_on_the_sign": {"heaped less flat, for the whole cluster (positive if flat is lower)": "all 4 methods agree", "binding per atom, against lone adatoms": "all 4 methods agree"}, "structures_in_r²SCAN+rVV10": {"surface_cell_ang": [[12.58, 0.0], [-6.29, 10.89]], "flat": {"shape": "three-dimensional", "raised_atoms": 0, "distances_between_neighbours_ang": [2.89, 2.97, 2.98, 3.05, 3.07, 3.17, 3.17, 3.21, 3.25], "each_atom's_nearest_in_the_slab_ang": ["O 2.23", "Al 2.98", "O 2.23", "Al 2.86", "O 2.44, O 2.60", "O 2.24"], "heights_over_the_clean_slab's_highest_atom_but_H_ang": [2.04, 3.19, 2.1, 3.29, 1.94, 2.13], "largest_move_of_a_slab_atom_but_H_ang": 0.83, "bader_charge_e": 0.63, "atoms'_Hirshfeld_moments_muB": [0.0, 0.0, 0.0, 0.0, 0.0, 0.0], "moment_of_the_cell_muB": 0.0, "highest_filled_and_lowest_empty_level_on_the_mesh_from_the_vacuum_eV": [-4.63, -3.34], "binding_within_the_cluster_lifted_off_and_frozen_eV": 13.22, "binding_of_that_frozen_cluster_to_the_slab_eV": 5.03, "distance_to_its_periodic_image_ang": 6.0, "atoms_from_its_middle_ang": ["Sn -0.22 -2.67 -0.41", "Sn -1.71 -0.11 0.74", "Sn 1.31 0.12 -0.35", "Sn 0.22 2.51 0.84", "Sn -2.44 2.58 -0.51", "Sn 2.84 -2.42 -0.32"], "nearest_slab_atoms_ang": ["O 1.19 0.03 -2.57", "O 0.22 -2.65 -2.60", "O 3.01 -2.17 -2.54", "O -3.21 1.58 -2.61", "O -2.34 4.03 -2.66", "O -0.69 2.07 -2.66", "Al 0.58 3.08 -1.94", "Al -3.88 4.57 -2.09", "Al -2.93 -0.07 -1.97", "O -2.35 -3.08 -2.63", "O 2.14 -4.67 -2.56", "Al -2.07 -4.69 -2.16", "O -1.46 -0.63 -2.72", "Al -2.07 2.56 -3.84", "O 3.79 0.46 -2.58", "Al 1.48 -1.59 -3.28", "O 2.11 2.51 -2.60"]}, "heaped": {"shape": "three-dimensional", "raised_atoms": 2, "distances_between_neighbours_ang": [2.81, 2.87, 2.9, 2.91, 2.92, 2.93, 3.07, 3.09, 3.11, 3.35, 3.48, 3.67], "each_atom's_nearest_in_the_slab_ang": ["Al 2.81", "O 5.30", "O 2.20, O 2.20", "Al 2.80", "Al 2.76, O 3.06", "Al 5.54"], "heights_over_the_clean_slab's_highest_atom_but_H_ang": [3.03, 5.08, 1.64, 3.16, 2.72, 5.35], "largest_move_of_a_slab_atom_but_H_ang": 0.81, "bader_charge_e": 0.08, "atoms'_Hirshfeld_moments_muB": [0.0, 0.0, 0.0, 0.0, 0.0, 0.0], "moment_of_the_cell_muB": 0.0, "highest_filled_and_lowest_empty_level_on_the_mesh_from_the_vacuum_eV": [-5.0, -3.27], "binding_within_the_cluster_lifted_off_and_frozen_eV": 14.34, "binding_of_that_frozen_cluster_to_the_slab_eV": 4.37, "distance_to_its_periodic_image_ang": 7.9, "atoms_from_its_middle_ang": ["Sn 1.13 1.06 -0.47", "Sn -0.88 1.10 1.58", "Sn -1.99 1.73 -1.86", "Sn -1.07 -1.11 -0.33", "Sn 1.73 -1.78 -0.78", "Sn 1.09 -1.01 1.85"], "nearest_slab_atoms_ang": ["O -1.16 2.70 -3.65", "O -2.03 0.29 -3.53", "O -3.86 2.25 -3.66", "Al 2.71 -2.86 -3.11", "Al -1.72 -1.41 -3.05", "Al 1.84 1.72 -3.11", "Al -2.69 3.40 -4.31", "O 2.45 -1.26 -3.71", "Al -3.56 0.69 -4.51", "Al -0.78 1.22 -4.88", "O 0.55 0.73 -3.73"]}}, "states_in_HSE06+D3(BJ)": {"flat": {"moment_of_the_cell_muB": 0.0, "highest_filled_and_lowest_empty_level_on_the_mesh_from_the_vacuum_eV": [-4.75, -3.13]}, "heaped": {"moment_of_the_cell_muB": 0.0, "highest_filled_and_lowest_empty_level_on_the_mesh_from_the_vacuum_eV": [-5.08, -3.08]}, "clean slab": {"band_edges_from_the_vacuum_on_a_3x3_mesh_through_Gamma_eV": [-7.36, -1.19]}, "D3's_part_of_heaped_less_flat_which_can_jump_with_coordination_eV": 0.73}, "lone_adatom": {"binding_against_the_free_atom_eV": {"r²SCAN+rVV10": 1.92, "PBEsol": 2.01, "rev-vdW-DF2": 1.99, "HSE06+D3(BJ)": 1.92}, "in_r²SCAN+rVV10": {"each_atom's_nearest_in_the_slab_ang": ["O 2.16"], "heights_over_the_clean_slab's_highest_atom_but_H_ang": [1.84], "largest_move_of_a_slab_atom_but_H_ang": 0.4, "bader_charge_e": 0.2, "atoms'_Hirshfeld_moments_muB": [0.0], "moment_of_the_cell_muB": 0.0, "highest_filled_and_lowest_empty_level_on_the_mesh_from_the_vacuum_eV": [-4.58, -3.13]}}, "free_atom's_unpaired_electrons": {"r²SCAN+rVV10": 2.0, "PBEsol": 2.0, "rev-vdW-DF2": 2.0, "HSE06+D3(BJ)": 2.0}, "clean_slab_in_r²SCAN+rVV10": {"band_edges_from_the_vacuum_on_a_3x3_mesh_through_Gamma_eV": [-6.64, -1.28]}, "other_runs": "Those of the lone adatom, the clean slab and the other references are in this pair's record of two atoms, and each smaller cluster's in its own.", "notes_on_the_results": {"doubts": ["The program questioned the state or energy of the flat cluster in HSE06+D3(BJ) (dispersion_reference_change), the free atom in PBEsol (fractionally_occupied_shell) and the free atom in rev-vdW-DF2 (fractionally_occupied_shell)."]}, "run_times": ["relaxations with a learned potential, and not DFT, 5 runs (146 atoms): 2 to 28 s each on one shared H100.", "search for a cluster's structures on the learned potential PET-MAD-S v1.6.0 (146 atoms): 904 s on 8 vCPUs (Intel Xeon).", "search for a cluster's structures on the learned potential PET-OMat-S v1.0.0 (146 atoms): 1,112 s on 8 vCPUs (AMD EPYC).", "r²SCAN+rVV10 points of a first look at a cluster, in the DFT code, 9 runs (146 atoms): 109 to 225 s each on 8 vCPUs (AMD EPYC, AMD EPYC 9755, Intel Xeon).", "r²SCAN+rVV10 points of a first look at a cluster (first steps chosen on PET-MAD-S v1.6.0, corrected to them), in the DFT code, 8 runs (146 atoms): 115 to 644 s each on 8 vCPUs (AMD EPYC, AMD EPYC 9755, Intel Xeon).", "r²SCAN+rVV10 points of a first look at a cluster (first steps chosen on PET-OMat-S v1.0.0, corrected to them), in the DFT code, 5 runs (146 atoms): 187 to 390 s each on 8 vCPUs (AMD EPYC 9755, Intel Xeon).", "r²SCAN+rVV10 points that relax a cluster (first steps chosen on PET-OMat-S v1.0.0, corrected to them), in the DFT code, 2 runs (146 atoms): 104 to 193 s each on 8 vCPUs (AMD EPYC 9755, Intel Xeon).", "r²SCAN+rVV10 points that relax a cluster, in the DFT code, 5 runs (146 atoms): 41 to 103 s each on 8 vCPUs (AMD EPYC, AMD EPYC 9755, Intel Xeon).", "r²SCAN+rVV10 points that relax a cluster (first steps chosen on PET-MAD-S v1.6.0, corrected to them), in the DFT code (146 atoms): 82 s on 8 vCPUs (Intel Xeon).", "r²SCAN+rVV10 points that relax a cluster, with the search for lower states (first steps chosen on PET-OMat-S v1.0.0, corrected to them), in the DFT code, 2 runs (146 atoms): 241 to 258 s each on 16 vCPUs (AMD EPYC, Intel Xeon).", "r²SCAN+rVV10 points that relax a cluster, with the search for lower states, in the DFT code, 2 runs (146 atoms): 307 to 694 s each on 16 vCPUs (AMD EPYC, Intel Xeon 6975P-C).", "PBEsol points that relax a cluster, with the search for lower states (first steps chosen on PET-OMat-S v1.0.0, corrected to them), in the DFT code, 2 runs (146 atoms): 167 to 200 s each on 16 vCPUs (AMD EPYC, Intel Xeon 6975P-C).", "rev-vdW-DF2 points that relax a cluster, with the search for lower states (first steps chosen on PET-OMat-S v1.0.0, corrected to them), in the DFT code, 2 runs (146 atoms): 145 to 234 s each on 16 vCPUs (AMD EPYC, Intel Xeon 6975P-C).", "HSE06+D3(BJ) single point of a cluster on its slab, with the search for lower states, in the DFT code, 2 runs (146 atoms): 1,677 to 1,839 s each on 32 vCPUs (AMD EPYC 9755).", "r²SCAN+rVV10 single points of a cluster lifted off its slab, with the search for lower states, in the DFT code, 2 runs (6 atoms): 272 to 335 s each on 8 vCPUs (AMD EPYC, AMD EPYC 9755)."]}